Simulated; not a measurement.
{"material": "I4₁/a SrAu₂O₄(112) on P-3m1 SrMg₂As₂(10-11)", "family": "junctions of semiconductors and insulators", "design": {"substrate": "SrMg2As2", "film": "SrAu2O4", "fit": 1}, "method": "One abrupt interface between two stoichiometric slabs in vacuum, at 0 K, with the film strained to the substrate. Indices are on the axes of each space group's standard setting. Each crystal was relaxed beforehand in r²SCAN+rVV10 in VASP. The learned potential PET-MAD ranked its faces and endings, and with D3 chose the arrangement, and but for magnetic metals and some other magnets set the film's thinning and inner displacements and each slab's far face, which DFT holds as they are. r²SCAN+rVV10 in our DFT code (PAW, 480 eV, dipole correction) relaxed up to 6 Å on each side of the interface, and the same atoms of each slab alone, for up to three pairs of endings. The values are those of the pair with the highest work of separation less the cost of its two cuts, which is the potential's less what the bare slabs gain in DFT. Band edges are those of the unstrained bulk crystals in HSE06, plus any spin–orbit shift from r²SCAN in VASP, lined up by the atoms' potentials in each slab's middle, and followed to the interface along any field there.", "check_against_measurements": {"summary": "The valence offsets were compared with published measurements on 103 pairs, whatever face was measured, and the conduction offsets on 40, many of them derived from measured gaps. They were 0.91 and 0.93 eV off (root mean square). Half of the valence offsets were within 0.38 eV, but 19 missed by over 1 eV, and the worst by 3.9 eV. Sorted afterwards, those with a face that is said to be made neutral by a partly filled plane, or with a warning of a field, did no better than predicting no change, and those with a gap of over 6 eV were about 1.2 eV off. The work and the dipole are unchecked. About a fifth of the library was added after this comparison: most of its magnets, ordered alloys and semimetals, every crystal of over 24 atoms, and those with Pr, Nd or a noble gas.", "properties": {"valence offset": {"bar": "missed, with a mean error in a change of 0.92 eV, against a bar of 0.35 and 1.76 for predicting no change", "least_change_taken_as_resolved": "0.95 eV"}, "conduction offset": {"bar": "missed, with a mean error in a change of 0.70 eV, against a bar of 0.35 and 1.42 for predicting no change", "least_change_taken_as_resolved": "0.95 eV"}}}, "known_limit": "Our DFT code often warns that a k-mesh, which is shifted off Γ, lacks the crystal's symmetry. For 107 bulk crystals with that warning, the HSE06 gaps were within 0.1 eV of VASP's. Its effect on the slabs is untested.", "warnings": ["Nothing tests how far the two crystals would react in time, or whether this interface could be grown. Other faces, endings or oxygen contents can give very different values."], "caution": "Some of these results are doubtful; see the notes after them.", "substrate": {"formula": "SrMg2As2", "space_group": "P-3m1", "lattice_lengths_A": [4.402, 4.402, 7.389], "face": "(10-11)", "cells_in_the_ending": 1, "outer_planes_before_relaxing": "Mg, SrAs at 0.9 Å, As at 1.2 Å, Mg at 2.0 Å", "on_the_relaxed_bare_face": "each element's outermost atom lies at a depth of 0.0 Å for Mg, 0.4 Å for As and 0.7 Å for Sr", "hse06_gap_eV": 1.86, "r2scan_rvv10_gap_without_spin_orbit_coupling_eV": 1.7, "spin_orbit_coupling_included": true, "bare_ionisation_energy_eV": 4.02, "bare_electron_affinity_eV": 2.16}, "film": {"formula": "SrAu2O4", "space_group": "I4_1/a", "lattice_lengths_A": [6.176, 6.176, 10.201], "face": "(112)", "cells_in_the_ending": 1, "outer_planes_before_relaxing": "AuO, O at 0.5 Å, O at 0.9 Å, Sr₂Au₂O₂ at 1.7 Å (the cut goes through a plane of Au₂O₂, and leaves it partly filled, with AuO)", "on_the_relaxed_bare_face": "each element's outermost atom lies at a depth of 0.0 Å for O, 0.5 Å for Au and 1.6 Å for Sr", "note": "The lattice lengths are the unstrained crystal's, and the bare levels the strained film's.", "hse06_gap_eV": 3.13, "r2scan_rvv10_gap_without_spin_orbit_coupling_eV": 1.93, "spin_orbit_coupling_included": true, "bare_ionisation_energy_eV": 7.67, "bare_electron_affinity_eV": 4.54}, "fit": "2 cells of SrAu₂O₄(112) on 3 of SrMg₂As₂(10-11), with [1-31] along [1-10-1], in 109.8 Å² and 258 atoms; the film is strained by −1.7% and −4.8% in the plane and +3.1% along its normal", "values": {"valence_offset_eV": -1.55, "conduction_offset_eV": -0.28, "work_of_separation_J_per_m2": 2.44, "shortest_distance_across_A": 1.84, "interface_dipole_eV": 2.1, "alignment": "staggered (type II), with the lower conduction edge in SrAu₂O₄ and the higher valence edge in SrMg₂As₂"}, "standard_errors": {"valence_offset_eV": 0.09, "conduction_offset_eV": 0.09, "interface_dipole_eV": 0.09}, "definitions": {"valence_offset_eV": "The film's valence edge less the substrate's.", "conduction_offset_eV": "The film's conduction edge less the substrate's.", "work_of_separation_J_per_m2": "The energy to part the interface into two relaxed slabs, with the film still strained.", "shortest_distance_across_A": "The shortest distance between an atom of the substrate and one of the film.", "interface_dipole_eV": "How far joining raises the film's levels against the substrate's, from where a common vacuum level puts them.", "standard_errors": "Rough allowances for tied endings, a field in a slab, charge in r²SCAN's bands or a semimetal's gap on the k-mesh. They aren't statistical, and leave out the method's own error."}, "search": ["the learned potential PET-MAD, with D3's dispersion, relaxed 32 placings, and has a work of separation of 2.40 J/m² for this one", "SrMg₂As₂ ends, before relaxing and in one cell of its face, in Mg, SrAs at 0.9 Å, As at 1.2 Å, Mg at 2.0 Å", "SrAu₂O₄ ends, before relaxing and in one cell of its face, in AuO, O at 0.5 Å, O at 0.9 Å, Sr₂Au₂O₂ at 1.7 Å (the cut goes through a plane of Au₂O₂, and leaves it partly filled, with AuO)"], "other_endings": [], "bonding": "shortest distance across 1.84 Å (O–As, the film's atom first); contacts within 1.17 times their covalent radii and 0.7 Å of both atoms' shortest: O–As 0.9 per nm² at 1.84 Å, O–Mg 7.3 per nm² at 1.88–2.15 Å, O–Sr 4.6 per nm² at 2.30–2.63 Å, Au–As 3.6 per nm² at 2.39–2.76 Å, Au–Sr 1.8 per nm² at 2.88–3.09 Å", "structure": {"cell_A": [[-6.603, -8.314, 0.0], [6.603, -8.314, 0.0], [0.0, 0.0, 53.76]], "symbols": "Mg As Sr As Mg Mg As Sr As Mg Mg As Sr As Mg Mg As Sr As Mg Mg As Sr As Mg Mg As Sr As Mg Mg As Sr As Mg Mg As Sr As Mg Mg As Sr As Mg Mg As Sr As Mg Mg As Sr As Mg Mg As Sr As Mg Mg As Sr As Mg Mg As Sr As Mg Mg As Sr As Mg Mg As Sr As Mg Mg As Sr As Mg Mg As Sr As Mg Au O O O O Sr Sr Au Au O O O O Au Au O O O O Sr Sr Au Au O O O O Au Au O O O O Sr Sr Au Au O O O O Au Au O O O O Sr Sr Au Au O O O O Au Au O O O O Sr Sr Au Au O O O O Au Au O O O O Sr Sr Au Au O O O O Au Au O O O O Sr Sr Au Au O O O O Au Au O O O O Sr Sr Au Au O O O O Au Au O O O O Sr Sr Au Au O O O O Au Au O O O O Sr Sr Au Au O O O O Au Au O O O O Sr Sr Au Au O O O O Au Au O O O O Sr Sr Au Au O O O O Au", "substrate_atoms": 90, "positions_from_the_learned_potential_A": [[-0.0, -4.02, 7.01], [4.4, -11.03, 7.43], [-0.0, -0.38, 7.69], [-0.0, -6.45, 7.93], [-2.2, -5.21, 8.76], [4.4, -10.62, 10.07], [-0.0, -0.98, 10.82], [-0.0, -6.99, 11.09], [-2.2, -4.69, 11.36], [0.0, -3.39, 12.08], [-0.0, -0.53, 13.47], [0.0, -7.55, 14.23], [-2.2, -5.24, 14.47], [-0.0, -2.94, 14.71], [4.4, -9.95, 15.47], [-0.0, -7.1, 16.86], [-2.2, -5.8, 17.62], [-0.0, -3.5, 17.86], [4.4, -9.5, 18.1], [-2.2, -8.21, 18.86], [-2.2, -5.35, 20.25], [0.0, -4.13, 21.05], [4.38, -10.14, 21.29], [-2.24, -7.69, 21.53], [0.06, -6.67, 22.4], [0.06, -3.71, 23.64], [4.3, -11.17, 24.52], [-2.52, -7.57, 24.86], [0.25, -5.96, 25.13], [-1.04, -4.54, 26.86], [-2.2, -12.34, 7.01], [-4.4, -11.03, 7.43], [-2.2, -8.7, 7.69], [4.4, -6.45, 7.93], [2.2, -5.21, 8.76], [-4.4, -10.62, 10.07], [-2.2, -9.3, 10.82], [4.4, -6.99, 11.09], [2.2, -4.69, 11.36], [-2.2, -11.7, 12.08], [-2.2, -8.85, 13.47], [4.4, -7.55, 14.23], [2.2, -5.24, 14.47], [-2.2, -11.25, 14.71], [-4.4, -9.95, 15.47], [4.4, -7.1, 16.86], [2.2, -5.8, 17.62], [-2.2, -11.81, 17.86], [-4.4, -9.5, 18.1], [2.2, -8.21, 18.86], [2.2, -5.35, 20.25], [-2.2, -12.35, 20.92], [-4.36, -10.09, 21.18], [2.27, -7.75, 21.49], [4.48, -6.46, 21.93], [-1.94, -11.14, 24.65], [-4.45, -10.44, 24.1], [2.88, -7.76, 24.81], [-1.23, -13.76, 24.13], [2.51, -4.44, 25.62], [2.2, -12.34, 7.01], [-0.0, -11.03, 7.43], [2.2, -8.7, 7.69], [-4.4, -6.45, 7.93], [-0.0, -13.53, 8.76], [-0.0, -10.62, 10.07], [2.2, -9.3, 10.82], [-4.4, -6.99, 11.09], [-0.0, -13.0, 11.36], [2.2, -11.7, 12.08], [2.2, -8.85, 13.47], [-4.4, -7.55, 14.23], [-0.0, -13.56, 14.47], [2.2, -11.25, 14.71], [0.0, -9.95, 15.47], [-4.4, -7.1, 16.86], [0.0, -14.12, 17.62], [2.2, -11.81, 17.86], [-0.0, -9.5, 18.1], [0.0, -16.52, 18.86], [-0.0, -13.67, 20.25], [2.16, -12.38, 21.15], [-0.06, -10.07, 21.22], [-0.01, -16.19, 21.41], [-4.54, -6.5, 22.19], [1.79, -11.76, 23.91], [0.14, -9.7, 24.14], [6.32, -8.54, 24.63], [1.02, -14.13, 25.0], [-1.05, -12.96, 26.74], [2.01, -12.58, 46.44], [-3.45, -5.82, 46.75], [-2.72, -9.13, 46.18], [-1.2, -3.25, 45.94], [1.09, -13.66, 45.07], [-4.56, -7.71, 45.28], [-1.47, -5.64, 45.23], [0.44, -10.8, 45.17], [3.76, -10.75, 45.17], [-0.47, -7.94, 44.91], [2.1, -10.03, 44.33], [-3.01, -4.07, 43.92], [-2.71, -7.03, 43.51], [-1.51, -8.63, 43.4], [1.71, -12.86, 43.35], [-0.42, -10.26, 43.29], [-0.15, -13.33, 42.83], [-5.12, -7.36, 42.54], [-2.55, -9.39, 41.82], [-1.81, -3.49, 41.75], [-5.1, -9.72, 41.76], [-3.47, -6.63, 41.71], [-0.16, -14.95, 41.69], [2.23, -12.14, 41.56], [-1.8, -5.9, 40.86], [6.41, -8.24, 40.5], [0.12, -11.23, 40.07], [1.23, -12.89, 39.99], [-2.07, -8.73, 39.99], [-4.26, -6.22, 39.9], [-3.94, -9.21, 39.47], [-2.33, -3.25, 39.11], [0.25, -13.61, 38.39], [-5.62, -7.69, 38.27], [-2.33, -5.6, 38.28], [-0.67, -2.5, 38.28], [2.63, -10.81, 38.28], [-1.59, -8.01, 38.16], [0.99, -10.05, 37.44], [2.6, -12.4, 37.08], [-3.69, -7.08, 36.65], [-2.58, -8.73, 36.57], [0.73, -12.89, 36.57], [-1.47, -2.07, 36.48], [-1.15, -5.06, 36.05], [0.46, -15.72, 35.69], [-3.56, -9.45, 34.97], [3.78, -11.85, 34.85], [0.47, -1.45, 34.86], [-4.48, -6.65, 34.86], [-1.18, -6.65, 34.86], [1.2, -12.17, 34.74], [-2.82, -5.9, 34.02], [-1.21, -8.24, 33.66], [-0.89, -2.92, 33.23], [0.22, -12.89, 33.15], [-3.08, -8.73, 33.15], [1.33, -14.54, 33.06], [-4.96, -9.21, 32.63], [3.25, -11.56, 32.27], [-0.81, -5.3, 31.53], [0.02, -16.01, 31.37], [-3.34, -5.62, 31.45], [-1.7, -2.53, 31.44], [1.6, -10.81, 31.46], [-2.59, -7.96, 31.32], [-0.05, -10.04, 30.68], [1.56, -12.44, 30.31], [-4.67, -6.98, 29.68], [-3.66, -8.67, 29.77], [-0.25, -12.99, 29.72], [4.05, -10.51, 29.65], [-1.94, -5.04, 28.75], [-0.43, -7.49, 28.76], [-4.82, -9.55, 28.41], [2.65, -12.02, 28.08], [-0.67, -1.56, 28.13], [-5.32, -6.75, 27.49], [-2.06, -6.88, 27.86], [0.21, -12.22, 27.93], [-3.53, -6.08, 26.74], [-2.15, -8.58, 26.88], [-2.06, -3.0, 26.32], [-4.55, -9.66, 26.36], [2.01, -4.26, 46.44], [3.15, -5.82, 46.75], [3.88, -9.13, 46.18], [-1.2, -11.57, 45.94], [1.09, -5.35, 45.07], [2.04, -7.71, 45.28], [-1.47, -13.96, 45.23], [0.44, -2.48, 45.17], [-2.85, -10.75, 45.17], [6.13, -7.94, 44.91], [-4.5, -10.03, 44.33], [-3.01, -12.38, 43.92], [3.9, -7.03, 43.51], [5.1, -8.63, 43.4], [1.71, -4.55, 43.35], [-0.42, -1.94, 43.29], [-0.15, -5.02, 42.83], [1.48, -7.36, 42.54], [4.05, -9.39, 41.82], [-1.81, -11.8, 41.75], [1.5, -9.72, 41.76], [3.14, -6.63, 41.71], [-0.16, -6.64, 41.69], [2.23, -3.82, 41.56], [-1.8, -14.21, 40.86], [-0.2, -8.24, 40.5], [0.12, -2.92, 40.07], [1.23, -4.57, 39.99], [4.54, -8.73, 39.99], [2.34, -6.22, 39.9], [2.66, -9.21, 39.47], [-2.33, -11.56, 39.11], [0.25, -5.29, 38.39], [0.98, -7.69, 38.27], [4.28, -5.6, 38.28], [-0.67, -10.81, 38.28], [-3.97, -10.81, 38.28], [5.01, -8.01, 38.16], [0.99, -1.74, 37.44], [2.6, -4.08, 37.08], [2.92, -7.08, 36.65], [4.03, -8.73, 36.57], [0.73, -4.58, 36.57], [-1.47, -10.38, 36.48], [-1.15, -13.37, 36.05], [0.46, -7.41, 35.69], [3.04, -9.45, 34.97], [-2.83, -11.85, 34.85], [0.47, -9.76, 34.86], [2.12, -6.65, 34.86], [-1.18, -14.96, 34.86], [1.2, -3.85, 34.74], [3.78, -5.9, 34.02], [5.39, -8.24, 33.66], [-0.89, -11.23, 33.23], [0.22, -4.57, 33.15], [3.52, -8.73, 33.15], [1.33, -6.22, 33.06], [1.65, -9.21, 32.63], [-3.35, -11.56, 32.27], [-0.78, -13.65, 31.55], [0.02, -7.67, 31.4], [3.31, -5.71, 31.49], [-1.7, -10.8, 31.49], [1.59, -2.51, 31.5], [4.01, -8.07, 31.26], [-0.05, -1.76, 30.63], [1.55, -4.24, 30.5], [1.99, -7.08, 29.62], [2.99, -8.8, 29.65], [-0.21, -4.64, 29.71], [-2.58, -10.37, 29.76], [-2.06, -13.57, 28.99], [-0.38, -15.75, 28.45], [1.89, -9.7, 28.23], [2.74, -3.61, 28.5], [-0.68, -9.92, 28.3], [1.14, -6.81, 27.65], [4.53, -6.83, 27.67], [0.38, -3.85, 27.94], [2.84, -6.1, 26.75], [4.67, -8.3, 26.34], [-2.53, -11.81, 26.4], [1.35, -9.75, 26.2]], "relaxed_positions_A": [[-0.0, -4.02, 7.01], [4.4, -11.03, 7.43], [-0.0, -0.38, 7.69], [-0.0, -6.45, 7.93], [-2.2, -5.21, 8.76], [4.4, -10.62, 10.07], [-0.0, -0.98, 10.82], [-0.0, -6.99, 11.09], [-2.2, -4.69, 11.36], [0.0, -3.39, 12.08], [0.0, -0.53, 13.47], [0.0, -7.55, 14.23], [-2.2, -5.24, 14.47], [0.0, -2.94, 14.71], [4.4, -9.95, 15.47], [0.0, -7.1, 16.86], [-2.2, -5.8, 17.62], [0.0, -3.5, 17.86], [4.4, -9.5, 18.1], [-2.2, -8.21, 18.86], [-2.2, -5.35, 20.25], [0.0, -4.15, 21.1], [4.39, -10.13, 21.28], [-2.25, -7.7, 21.54], [0.06, -6.66, 22.4], [0.06, -3.68, 23.7], [4.32, -11.06, 24.55], [-2.52, -7.6, 24.86], [0.26, -5.97, 25.18], [-1.07, -4.51, 26.87], [-2.2, -12.34, 7.01], [-4.4, -11.03, 7.43], [-2.2, -8.7, 7.69], [4.4, -6.45, 7.93], [2.2, -5.21, 8.76], [-4.4, -10.62, 10.07], [-2.2, -9.3, 10.82], [4.4, -6.99, 11.09], [2.2, -4.69, 11.36], [-2.2, -11.7, 12.08], [-2.2, -8.85, 13.47], [4.4, -7.55, 14.23], [2.2, -5.24, 14.47], [-2.2, -11.25, 14.71], [-4.4, -9.95, 15.47], [4.4, -7.1, 16.86], [2.2, -5.8, 17.62], [-2.2, -11.81, 17.86], [-4.4, -9.5, 18.1], [2.2, -8.21, 18.86], [2.2, -5.35, 20.25], [-2.2, -12.36, 20.95], [-4.36, -10.09, 21.18], [2.27, -7.77, 21.49], [4.48, -6.5, 21.89], [-1.94, -11.13, 24.65], [-4.44, -10.46, 24.13], [2.9, -7.76, 24.81], [-1.22, -13.74, 24.09], [2.56, -4.45, 25.6], [2.2, -12.34, 7.01], [-0.0, -11.03, 7.43], [2.2, -8.7, 7.69], [-4.4, -6.45, 7.93], [-0.0, -13.53, 8.76], [-0.0, -10.62, 10.07], [2.2, -9.3, 10.82], [-4.4, -6.99, 11.09], [-0.0, -13.0, 11.36], [2.2, -11.7, 12.08], [2.2, -8.85, 13.47], [-4.4, -7.55, 14.23], [0.0, -13.56, 14.47], [2.2, -11.25, 14.71], [0.0, -9.95, 15.47], [-4.4, -7.1, 16.86], [0.0, -14.12, 17.62], [2.2, -11.81, 17.86], [0.0, -9.5, 18.1], [0.0, -16.52, 18.86], [0.0, -13.67, 20.25], [2.16, -12.38, 21.13], [-0.05, -10.06, 21.22], [0.01, -16.19, 21.41], [-4.54, -6.49, 22.18], [1.82, -11.71, 23.86], [0.14, -9.7, 24.17], [6.36, -8.5, 24.65], [1.03, -14.07, 24.95], [-0.98, -12.95, 26.68], [1.99, -12.58, 46.44], [-3.46, -5.82, 46.75], [-2.74, -9.14, 46.18], [-1.21, -3.26, 45.94], [1.08, -13.66, 45.07], [-4.58, -7.72, 45.28], [-1.49, -5.65, 45.23], [0.42, -10.8, 45.17], [3.74, -10.76, 45.17], [-0.48, -7.95, 44.91], [2.09, -10.03, 44.33], [-3.02, -4.07, 43.92], [-2.72, -7.04, 43.51], [-1.52, -8.64, 43.4], [1.7, -12.87, 43.35], [-0.43, -10.26, 43.29], [-0.16, -13.34, 42.83], [-5.13, -7.36, 42.54], [-2.56, -9.4, 41.82], [-1.82, -3.49, 41.75], [-5.11, -9.72, 41.76], [-3.48, -6.64, 41.71], [-0.18, -14.96, 41.69], [2.22, -12.14, 41.56], [-1.82, -5.9, 40.86], [6.39, -8.24, 40.5], [0.11, -11.24, 40.07], [1.22, -12.89, 39.99], [-2.08, -8.74, 39.99], [-4.27, -6.23, 39.9], [-3.95, -9.22, 39.47], [-2.34, -3.25, 39.11], [0.23, -13.61, 38.39], [-5.63, -7.7, 38.27], [-2.34, -5.61, 38.28], [-0.69, -2.5, 38.28], [2.62, -10.81, 38.28], [-1.6, -8.01, 38.16], [0.97, -10.06, 37.44], [2.58, -12.4, 37.08], [-3.7, -7.08, 36.65], [-2.59, -8.73, 36.57], [0.71, -12.89, 36.57], [-1.48, -2.07, 36.48], [-1.16, -5.06, 36.05], [0.45, -15.73, 35.69], [-3.58, -9.46, 34.97], [3.76, -11.86, 34.85], [0.45, -1.45, 34.86], [-4.5, -6.66, 34.86], [-1.19, -6.65, 34.86], [1.19, -12.17, 34.74], [-2.84, -5.9, 34.02], [-1.23, -8.24, 33.66], [-0.91, -2.93, 33.23], [0.2, -12.89, 33.15], [-3.1, -8.74, 33.15], [1.31, -14.54, 33.06], [-4.97, -9.22, 32.63], [3.24, -11.57, 32.27], [-0.82, -5.32, 31.53], [0.01, -16.01, 31.38], [-3.35, -5.63, 31.46], [-1.72, -2.53, 31.45], [1.59, -10.82, 31.47], [-2.58, -7.98, 31.33], [-0.07, -10.05, 30.69], [1.54, -12.46, 30.34], [-4.67, -6.98, 29.7], [-3.67, -8.68, 29.79], [-0.28, -13.0, 29.75], [4.04, -10.5, 29.67], [-1.95, -5.04, 28.76], [-0.41, -7.51, 28.74], [-4.83, -9.55, 28.43], [2.63, -12.02, 28.11], [-0.68, -1.54, 28.15], [-5.3, -6.76, 27.51], [-2.06, -6.88, 27.87], [0.19, -12.23, 27.97], [-3.53, -6.08, 26.76], [-2.19, -8.59, 26.9], [-2.11, -2.97, 26.37], [-4.55, -9.63, 26.39], [1.99, -4.27, 46.44], [3.14, -5.82, 46.75], [3.87, -9.14, 46.18], [-1.21, -11.57, 45.94], [1.08, -5.35, 45.07], [2.03, -7.72, 45.28], [-1.49, -13.96, 45.23], [0.42, -2.49, 45.17], [-2.86, -10.76, 45.17], [6.12, -7.95, 44.91], [-4.51, -10.03, 44.33], [-3.02, -12.39, 43.92], [3.88, -7.04, 43.51], [5.08, -8.64, 43.4], [1.7, -4.55, 43.35], [-0.43, -1.95, 43.29], [-0.16, -5.02, 42.83], [1.47, -7.36, 42.54], [4.04, -9.4, 41.82], [-1.82, -11.81, 41.75], [1.49, -9.72, 41.76], [3.12, -6.64, 41.71], [-0.18, -6.64, 41.69], [2.22, -3.83, 41.56], [-1.82, -14.22, 40.86], [-0.21, -8.24, 40.5], [0.11, -2.93, 40.07], [1.22, -4.58, 39.99], [4.52, -8.74, 39.99], [2.33, -6.23, 39.9], [2.65, -9.22, 39.47], [-2.34, -11.57, 39.11], [0.23, -5.3, 38.39], [0.97, -7.7, 38.27], [4.26, -5.61, 38.28], [-0.69, -10.82, 38.28], [-3.99, -10.81, 38.28], [5.0, -8.01, 38.16], [0.97, -1.74, 37.44], [2.58, -4.09, 37.08], [2.9, -7.08, 36.65], [4.01, -8.73, 36.57], [0.71, -4.58, 36.57], [-1.48, -10.39, 36.48], [-1.16, -13.38, 36.05], [0.45, -7.41, 35.69], [3.03, -9.46, 34.97], [-2.84, -11.86, 34.85], [0.45, -9.77, 34.86], [2.11, -6.66, 34.86], [-1.19, -14.97, 34.86], [1.19, -3.86, 34.74], [3.77, -5.9, 34.02], [5.38, -8.24, 33.66], [-0.91, -11.24, 33.23], [0.2, -4.58, 33.15], [3.51, -8.74, 33.15], [1.31, -6.23, 33.06], [1.63, -9.22, 32.63], [-3.36, -11.57, 32.27], [-0.8, -13.66, 31.57], [0.0, -7.67, 31.41], [3.3, -5.71, 31.49], [-1.72, -10.81, 31.49], [1.58, -2.52, 31.5], [4.0, -8.06, 31.27], [-0.07, -1.77, 30.65], [1.54, -4.24, 30.51], [2.0, -7.07, 29.58], [2.98, -8.79, 29.66], [-0.22, -4.64, 29.73], [-2.59, -10.38, 29.77], [-2.09, -13.59, 29.07], [-0.38, -15.73, 28.47], [1.88, -9.68, 28.24], [2.73, -3.62, 28.49], [-0.71, -9.93, 28.3], [1.14, -6.8, 27.65], [4.54, -6.79, 27.7], [0.35, -3.85, 27.97], [2.84, -6.08, 26.78], [4.69, -8.24, 26.35], [-2.49, -11.81, 26.4], [1.35, -9.73, 26.23]], "largest_force_eV_per_A": 0.029}, "notes_on_the_results": {"warnings": ["The slab of SrAu₂O₄ carries a field, by which its levels are put 0.58 eV lower at the interface than in its middle. The values are less sure for that.", "In the slab of SrAu₂O₄, the elements' potentials have shifted from the bulk's by amounts that differ by 0.29 eV, and their mean places its edges.", "Alone, the slab of SrAu₂O₄ has states deep in its gap, as a face that isn't fully reconstructed does. Its bare levels, the dipole and the work may therefore be far from a real surface's, and so may the line-up where the crystals hardly bond.", "The joined cell has next to no gap in r²SCAN, so the offsets depend on how the states there are filled.", "The joined cell has rearranged, moving an atom of Mg in SrMg₂As₂ by 1.7 Å and an atom of Au in SrAu₂O₄ by 1.5 Å, and another search could end elsewhere.", "The crystals have begun to react or mix, and the values include that. These atoms have lost at least half of their shortest bonds to their own crystal, and are bonded to the other: 2 O of SrAu₂O₄ (from Au to Sr) and 2 Au of SrAu₂O₄ (from O to As)."]}, "run_times": ["structure search with the learned potential PET-MAD and D3 (258 atoms): 983 s on 16 vCPUs (AMD EPYC).", "r²SCAN+rVV10 potentials and edges of a bulk crystal in our DFT code, 2 runs (5 to 14 atoms): 5 to 7 s each on 16 vCPUs (AMD EPYC).", "HSE06 band edges of a bulk crystal in our DFT code, 2 runs (5 to 14 atoms): 12 to 14 s each on 16 vCPUs (AMD EPYC).", "r²SCAN+rVV10 relaxation of a slab in our DFT code, 3 runs (90 to 258 atoms): 56 to 1,499 s each on 16 vCPUs (Intel Xeon).", "r²SCAN+rVV10 single point of a slab in our DFT code, 3 runs (90 to 258 atoms): 79 to 429 s each on 16 vCPUs (AMD EPYC, Intel Xeon)."]}